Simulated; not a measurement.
{"what": "One Ar atom of 35 eV hits Si(100)-(2×1), with one Br on each dimer atom, along the normal, as an ion from a plasma would", "aimed_at": "point 1 of an evenly scattered sequence", "series": "Other records change one of the energy, the projectile, the angle, the aim and the surface.", "method": "Born–Oppenheimer dynamics on r²SCAN forces from plane-wave PAW DFT in VASP, at a cutoff of 400 eV, with the PAW files Si_GW, H_GW, Br_GW and Ar_GW, the Γ point, Gaussian smearing of 0.08 eV and no dipole correction. Our script moved the atoms by velocity Verlet, with a varying time step. The slab was relaxed in r²SCAN, to forces of 0.04 eV/Å, and starts at rest, with no thermal or zero-point motion. The Ar arrives as a neutral atom with 35 eV far from the surface, and stands for an ion that has been neutralised on its way in. The atoms at the slab's back are on weak springs, with friction and a mass of at least 16 daltons, so that they take up the shock as a deep solid would. Atoms over 6.1 Å to the side of the first contact have a weaker friction, which takes up what would have spread sideways, unless the projectile has touched them or they're off their sites. Spin-polarised states are tried as atoms come loose. They're also tried every 70 steps while a bond is broken. If a trial's state is lower, and the atom or group that gains the moment is loose, that gets the difference back as motion, having been pulled back by too high a state. Otherwise the difference is lost. Whatever comes clear of the slab is taken out of the cell, and its energy is corrected for the rest of its way by calculating it and the slab apart. The run ends 60 fs after the last atom had 1 eV or was on its way out, or at a limit of time or steps. It goes on for up to 510 fs after the hardest collision while a halogen, or a projectile heavier than He, is driven in and most of the energy is potential, since it may then rebound. If a bond has changed, an atom other than H is over 2 Å from its place, or the slab has gained or lost an atom, it's then relaxed with its back held, which is a sudden quench.", "surface": "The slab was cut from the bulk crystal, with 7 atomic layers and an H-capped back. The lowest 2 layers and their H are held. For this impact it was repeated sideways, to 2 times the area and thickened by 2.7 Å of its crystal. The cell is Si₁₄₄Br₁₆H₃₂, over 236 Å², and 13.7 Å thick. Here only 64 atoms count as its back, and the rest are free.", "known_errors": "This is one trajectory, and no yield or mean. The first collision changes smoothly with the aim and the energy, but what leaves and what damage stays can change wholly with a shift of a few tenths of an Å, as a real surface's vibrations would bring. The surface is undamaged, where one under a plasma is soon disordered. The electrons stay in their ground state, so an ion's neutralisation energy and any heating of the electrons are left out. Along the part of its path that lies no more than 1 Å outside the slab, Lindhard and Scharff's formula puts the projectile's loss to them at 1.8 eV (5% of its energy), which is only a rough guide for so slow an atom. The usual cells' sizes and frictions were tested with the learned potential NEP89 and a ZBL repulsion, on 780 impacts of Ar at 25 to 75 eV on 13 surfaces, against cells of about 800 to 1,500 atoms, which for the amorphous ones were wider but no deeper. The projectile's fate was the same in 97%, and the energy that it kept differed by a mean 0.4% of the impact's. Where either cell lost an atom off its top, both lost as many in about 70%. The counts of broken bonds differed by 28% of their mean. This sort of impact hasn't been checked against measurements.", "depths": "Depths count down from the host's top, which is the highest atom of its own elements in the slab at rest, outside any loose molecule, and are negative above that. Bonds are judged by distance.", "first_atoms_near_the_line_of_flight_in_r²SCAN": [{"atom": "Br", "depth_Å": -2.1, "off_the_line_by_Å": 0.93, "bonded_to": "1 Si", "its_shortest_bond_Å": 2.22, "Bader_charge_e": -0.65}, {"atom": "Si", "depth_Å": 0.0, "off_the_line_by_Å": 0.7, "bonded_to": "3 Si and 1 Br", "its_shortest_bond_Å": 2.22, "Bader_charge_e": 0.69}, {"atom": "Si", "depth_Å": 1.2, "off_the_line_by_Å": 1.33, "bonded_to": "4 Si", "its_shortest_bond_Å": 2.35}, {"atom": "Si", "depth_Å": 2.69, "off_the_line_by_Å": 1.8, "bonded_to": "4 Si", "its_shortest_bond_Å": 2.33}], "outcome_in_r²SCAN": "The Ar is reflected, and keeps 3.70 eV (10.6% of its energy). Nothing else leaves within 535 fs. Once relaxed, atoms of the slab that have moved by over 1 Å: 4 Br (the deepest began 2.1 Å above the host's top), of which 1 took a like atom's place. The furthest move is 4.85 Å. Bonds between its remaining atoms that are broken: 3 Si–Br and 1 Si–Si. New ones: 4 Si–Br (2.22 to 2.41 Å).", "the_trajectory_in_r²SCAN": {"fs": 535, "steps": 207, "the_projectile's_greatest_depth_Å": -1.22, "its_closest_approaches_Å": {"Br": 1.6, "Si": 2.18}, "falls_to_a_lower_electronic_state": ["0.20 eV at 127 fs", "0.13 eV at 340 fs"], "what_came_clear": [{"what": "Ar", "through": "the top", "clear_after_fs": 328, "kinetic_energy_far_away_eV": 3.7, "degrees_from_the_normal": 39, "turned_by_degrees": 141, "cost_of_the_rest_of_its_way_when_taken_out_eV": 0.01}], "greatest_kinetic_energy_of_one_of_the_slab's_atoms_eV": {"Si": {"in_the_trajectory": 1.68, "from_a_head-on_collision_of_two_free_atoms": 33.94}, "Br": {"in_the_trajectory": 14.63, "from_a_head-on_collision_of_two_free_atoms": 31.11}}, "where_the_energy_is_at_the_end_eV": {"the_motion_of_all_that_left": 3.7, "the_motion_of_all_that_stayed": 6.5, "potential_energy": 12.91, "taken_up_by_friction": 11.76, "lost_in_changes_of_electronic_state": 0.33, "lost_by_the_total's_error": -0.2}, "some_steps": {"columns": ["fs", "the projectile's depth, Å", "its kinetic energy, eV", "its nearest atom, Å", "the slab's kinetic energy, eV", "the potential energy, eV"], "rows": [[1.0, -5.82, 35.02, "Br 3.84", 0.0, -0.01], [6.0, -5.17, 34.97, "Br 3.21", 0.0, 0.04], [11.0, -4.52, 34.29, "Br 2.60", 0.0, 0.73], [16.2, -3.88, 30.02, "Br 2.02", 0.1, 4.91], [22.1, -3.25, 16.49, "Br 1.61", 2.35, 16.28], [23.5, -3.13, 13.93, "Br 1.60", 4.0, 17.23], [30.0, -2.79, 15.0, "Br 1.96", 12.54, 7.45], [37.3, -2.54, 17.47, "Br 2.70", 15.27, 2.3], [85.2, -1.38, 2.56, "Si 2.44", 22.73, 9.74], [172.2, -1.95, 3.5, "Si 3.39", 10.62, 18.67], [253.2, -3.66, 3.27, "Br 3.00", 8.78, 18.38], [316.2, -5.53, 3.71, "Br 3.79", 8.96, 15.49], [358.2, null, null, null, 7.88, 15.43], [526.2, null, null, null, 6.52, 13.09]]}}, "the_hardest_collision": {"about": "The step with the greatest force on the projectile, before anything had left. Its potential energy counts from the slab at rest and the projectile far away, and is a single point in each method on r²SCAN's structures. ", "fs": 23.5, "depth_Å": -3.13, "nearest_atom": "Br", "distance_Å": 1.6, "r²SCAN_force_eV_per_Å": 45.5, "the_projectile's_kinetic_energy_eV": 13.93, "potential_energy_eV": {"r²SCAN": 17.23, "r²SCAN+rVV10": 17.08, "PBEsol": 16.19, "RPBE": 17.34, "HSE06": 17.37}, "the_methods'_spread": "1.18 eV, which is 3% of the impact's energy"}, "afterwards": {"about": "The slab was relaxed in r²SCAN to forces of 0.05 eV/Å, which can leave a few tenths of an eV of strain. The lasting energy is that of this slab, and of each atom or group that was taken out, relaxed and at rest, over the untouched slab's and the free projectile's. The other methods' are single points on r²SCAN's structures. One k-point couples the damage to its periodic images, so each method's value includes +0.28 eV, by which a shifted 2×2 mesh changes r²SCAN's on the same structures.", "lasting_energy_eV (negative is downhill)": {"r²SCAN": 6.28, "r²SCAN+rVV10": 6.14, "PBEsol": 5.48, "RPBE": 6.61}, "methods_on_its_sign": "they agree", "starting_places_with_no_like_atom_within_1_Å": "3 Br", "net_moment_before_and_after_μB": [0.0, 2.0], "the_furthest_moves_of_over_1_Å": ["Br from -4.53 0.07 2.10 to -9.37 0.04 1.92", "Br from 0.93 0.06 2.10 to 4.03 -0.18 -0.61", "Br from -9.95 0.06 2.10 to -12.74 0.00 2.29", "Br from -1.79 8.21 2.10 to -1.12 7.41 1.73"]}, "starting_structure": {"about": "36 atoms at and beneath the first contact, relaxed in r²SCAN. All places are in Cartesian Å, with x and y from the aim, and z from the host's top. The line of flight crosses x = y = 0 at z = 4.09.", "cell": [[10.872, 10.872, 0.0], [-10.872, 10.872, 0.0], [0.0, 0.0, 27.7]], "r²SCAN_gap_on_these_k-points_eV": 1.2, "atoms": ["Br 0.93 0.06 2.10", "Br -1.79 -2.66 2.10", "Br -1.81 2.79 2.10", "Br 3.63 -2.65 2.10", "Br -4.53 0.07 2.10", "Br 3.64 2.78 2.10", "Br 0.91 -5.36 2.10", "Br 0.91 5.51 2.10", "Si 0.41 0.57 0.00", "Si -1.30 2.28 -0.01", "Si -2.31 -2.15 0.00", "Si -4.01 -0.44 -0.01", "Si 3.13 3.29 0.00", "Si 1.42 5.00 -0.01", "Si 4.14 -3.16 -0.01", "Si 1.42 -5.87 -0.01", "Si -0.51 -1.23 -1.20", "Si 2.21 1.49 -1.20", "Si -3.23 -3.94 -1.20", "Si -3.09 1.36 -1.21", "Si -0.38 4.08 -1.21", "Si 2.34 -4.08 -1.21", "Si 5.06 -1.36 -1.21", "Si -5.81 -1.36 -1.21", "Si 0.91 -2.65 -2.45", "Si 3.63 0.07 -2.45", "Si -4.52 2.79 -2.45", "Si -1.80 -5.37 -2.45", "Si -1.80 0.06 -2.69", "Si 0.92 2.78 -2.69", "Si -4.52 -2.66 -2.69", "Si 2.28 -1.29 -3.84", "Si -0.44 -4.01 -3.84", "Si -0.44 1.42 -4.02", "Si -3.16 -1.30 -4.02", "Si 0.95 0.03 -5.29"]}, "run_times": ["r²SCAN relaxation in VASP (192 atoms): 1,240 s on 32 vCPUs (AMD EPYC).", "single points of a free atom or molecule in VASP, in several spin states (r²SCAN) (1 atoms): 32 s on 16 vCPUs (AMD EPYC).", "a leg of a r²SCAN trajectory in VASP, 7 runs (193 atoms): 3,530 to 8,453 s each on 32 vCPUs (AMD EPYC, Intel Xeon).", "single points in VASP (r²SCAN, r²SCAN+rVV10, PBEsol, RPBE), 3 runs (192 to 193 atoms): 563 to 1,204 s each on 32 vCPUs (AMD EPYC).", "single points of a free atom or molecule in VASP, in several spin states (r²SCAN, r²SCAN+rVV10, PBEsol, RPBE) (1 atoms): 54 s on 16 vCPUs (AMD EPYC).", "r²SCAN relaxation in VASP, after an impact (192 atoms): 5,473 s on 32 vCPUs (AMD EPYC).", "single point in VASP (r²SCAN), 2 runs (192 atoms): 621 to 1,751 s each on 32 vCPUs (AMD EPYC).", "r²SCAN single point in VASP, with Bader's charges by critic2 (192 atoms): 284 s on 32 vCPUs (AMD EPYC).", "single points in VASP (r²SCAN, HSE06), 2 runs (192 to 193 atoms): 2,211 to 2,604 s each on 32 vCPUs (AMD EPYC).", "single points of a free atom or molecule in VASP, in several spin states (r²SCAN, HSE06) (1 atoms): 52 s on 16 vCPUs (AMD EPYC)."]}